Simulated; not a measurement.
{"subject": "a clean grain boundary", "material": "Ge (diamond)", "boundary": "Σ27 (115)[1-10] symmetric tilt boundary", "method": "Plane-wave PAW DFT in our DFT code, at 0 K, without vibrations or spin–orbit coupling. The cell is a periodic bicrystal of 112 atoms, with two equivalent boundaries about 16 Å apart. r²SCAN relaxed its atoms (to 0.01 eV/Å, from a shaken start in place of the program's test for saddles) and its third vector, with the other two held at r²SCAN's bulk lattice. The boundary's energy is the bicrystal's excess over the perfect crystal, on the same k-points in the plane. The work of separation is the energy to part one boundary into two faces in the same repeat, so it has no plastic work and no larger reconstruction. The faces are as the cut leaves them, and may keep part of the boundary. r²SCAN relaxed the faces on a coarser mesh, and their energy is on the bicrystal's. The values in HSE06 and PBEsol are single points on r²SCAN's structures, scaled evenly to each method's own bulk volume. The bicrystal's mesh has 5 k-points (4 in HSE06), a Gaussian smearing of 0.01 eV is extrapolated to none, and the smooth cutoff's middle is 450 eV in r²SCAN, 300 eV in HSE06 and 450 eV in PBEsol. The search for lower electronic states was on for these energies.", "search": "Potentials only proposed the structures. 3,261 trials, many with annealing, varied the grains' slide and the boundary's number of atoms, in repeats of up to 2 coincidence cells. Most ran on Tersoff's and Kumagai's potentials for silicon, scaled to this lattice, and the learned potential PET-MAD ranked the best. The first two searches, which were independent, did not end on the same energy. r²SCAN relaxed 2 candidates, and this is the lowest that ended soundly, or the simplest within 0.003 J/m² plus 0.7% of it. The cut is the weakest that the potential found among 77 flat and wavy ones, with the two weakest compared in r²SCAN.", "lab_check": "Our energies of semiconductors' boundaries have no lab check, as we found no usable measurement in Si or Ge.", "our_tests": "These are of samples from all our crystals. Of 62 boundaries searched again, about three times as long and from other seeds, 4 fell by 3 to 5% in energy and no other by over 1%. In 30, grains 1.7 times as thick changed the energy by 1.3% on average (at most 6.5%), and the excess volume by 0.03 Å (10% of its mean). Relaxing 13 again, with no symmetry and the program's own tolerances and test for saddles, left 12 within 0.5%, while one grain of the other transformed. On six, VASP's r²SCAN was within 3% of our DFT code's in the work of separation, and in the energy within 4%, or 0.003 J/m² for a twin of 0.02.", "doubts": ["Its work of separation is an upper bound, as a larger repeat or a further search may find a weaker cut."], "geometry": {"relation": "The upper grain is the lower one turned by 180° about the boundary's normal.", "disorientation_deg": 31.6, "lower_grain's_directions": {"x": "[1-10]", "y": "[55-2]"}, "r²SCAN_lattice_constants_A": [5.677, 5.677, 5.677], "in_series": ["symmetric tilt about [1-10], at 31.6° (the tilt angle, which is 0° on (001))"]}, "boundary_energy_J_m2": {"r²SCAN": 0.435, "HSE06": 0.411, "PBEsol": 0.363}, "work_of_separation_J_m2": {"r²SCAN": 1.81, "HSE06": 1.77, "PBEsol": 1.66}, "agreement": "The methods agree on the sign of the boundary's energy, and span 17% of r²SCAN's value. The methods agree on the sign of the work of separation, and span 8% of r²SCAN's value.", "r²SCAN_plain_faces": {"about": "r²SCAN relaxed the perfect crystal's slab, 14 Å thick or more and in its smallest repeat, at the flat cut on this plane that the potential found weakest. Where the grains' planes differ, it's the mean of their two slabs. They weren't rebuilt, and here lie well above the faces that the boundary's own cut leaves. The work to those faces is the work of that cleaving less the boundary's energy.", "work_of_cleaving_the_perfect_crystal_J_m2": 2.64, "work_of_separation_to_those_faces_J_m2": 2.21}, "r²SCAN_form": {"about": "A bond joins atoms within 3.07 Å. An atom is disturbed if its nearest shells, of twelve or more atoms, lie, as a root mean square, over a tenth of the shortest bond from their places in either grain. A hole's radius is the distance from its middle to the nearest nucleus. Counts are for one boundary.", "excess_volume_A3_per_A2": 0.56, "repeat_in_coincidence_cells": 2, "repeat's_area_A2": 83.7, "the_boundary's_plane_is": "a glide plane", "disturbed_atoms_per_nm2": 43.0, "net_bonds_missing_per_nm2": 0.0, "bonds_cut_in_separation_per_nm2": 7.2, "shortest_distances_A": {"bicrystal": {"Ge–Ge": 2.42}, "bulk": {"Ge–Ge": 2.46}}, "roomiest_hole's_radius_A": {"bicrystal": 3.23, "bulk": 2.46}}, "r²SCAN_sites": {"about": "The 12 most disturbed of the boundary's unlike sites, and then the bulk's.", "columns": ["element", "height_over_the_boundary_A", "in_each_repeat", "bonds", "shortest_bond_A", "mean_bond_A", "voronoi_volume_A3", "bader_charge_e"], "rows": [["Ge", 0.0, 2, 4, 2.48, 2.49, 25.7, 0.01], ["Ge", 1.02, 2, 4, 2.48, 2.52, 26.3, 0.01], ["Ge", 1.05, 2, 4, 2.47, 2.52, 26.1, 0.01], ["Ge", 2.07, 2, 4, 2.48, 2.51, 26.0, 0.01], ["Ge", 2.1, 2, 4, 2.49, 2.52, 26.1, 0.0], ["Ge", 0.14, 2, 4, 2.45, 2.48, 23.6, -0.01], ["Ge", 1.97, 2, 4, 2.43, 2.45, 22.9, -0.02], ["Ge", 1.83, 2, 4, 2.44, 2.48, 23.4, -0.02], ["Ge", 2.77, 2, 4, 2.46, 2.48, 25.5, 0.0], ["Ge", 2.8, 2, 4, 2.47, 2.48, 25.2, 0.0], ["Ge", 4.04, 2, 4, 2.42, 2.45, 23.2, -0.01], ["Ge", 3.91, 2, 4, 2.46, 2.48, 23.7, -0.01], ["Ge", "bulk", null, 4, 2.46, 2.46, 22.9, 0.0]]}, "band_edges_eV": {"about": "The bicrystal's levels are of its sampled k-points alone, which can miss their extremes by tenths of an eV, and a level within about 0.05 eV of an edge can't be told from it. The grains' edges are the perfect crystal's, aligned by the potentials at the atoms in their middles, and where the grains differ, the edge nearer to midgap is taken, and their offset alone narrows the cell's gap. A level beyond its edge, or a gap wider than the crystal's, comes from that sampling or the thin grains, and means only that no level was found in the gap there.", "r²SCAN": {"gap": 0.84, "the_perfect_crystal's_gap": 0.35, "highest_filled_level_over_the_valence_edge": -0.37, "lowest_empty_level_over_the_conduction_edge": 0.12}, "HSE06": {"gap": 1.14, "the_perfect_crystal's_gap": 0.71, "highest_filled_level_over_the_valence_edge": -0.37, "lowest_empty_level_over_the_conduction_edge": 0.06}}, "r²SCAN_other_forms": [{"repeat_in_coincidence_cells": 2, "boundary_energy_J_m2": 0.475, "excess_volume_A3_per_A2": 0.57}], "r²SCAN_structure": {"about": "The relaxed bicrystal, in Cartesian Å. One boundary lies at z = 15.85, and the other at about 0.", "cell": [[8.028, 0.0, 0.0], [-2.007, 10.429, 0.0], [0.0, 0.0, 31.707]], "atoms": ["Ge 3.00 9.08 0.00", "Ge 7.02 0.11 0.14", "Ge 2.31 3.94 1.02", "Ge -0.33 3.96 1.05", "Ge 2.92 1.67 1.83", "Ge 7.11 1.73 1.97", "Ge 2.28 7.91 2.07", "Ge -0.30 7.93 2.10", "Ge 2.89 5.60 2.77", "Ge -0.88 5.61 2.80", "Ge 4.98 1.40 3.15", "Ge 1.04 1.24 3.33", "Ge 2.94 9.46 3.91", "Ge -0.93 9.36 4.04", "Ge 5.01 5.25 4.05", "Ge 1.02 5.20 4.31", "Ge 4.99 2.96 5.03", "Ge 1.02 2.89 5.15", "Ge 4.98 9.02 5.24", "Ge 1.06 9.09 5.44", "Ge 4.99 6.72 6.05", "Ge 1.03 6.76 6.19", "Ge 6.98 2.53 6.42", "Ge 3.05 2.54 6.49", "Ge 6.98 0.18 7.17", "Ge 3.05 0.21 7.32", "Ge -1.04 6.37 7.45", "Ge 3.04 6.35 7.52", "Ge 6.99 4.08 8.33", "Ge 3.04 4.06 8.41", "Ge -1.04 10.22 8.54", "Ge 3.05 10.25 8.69", "Ge -1.04 7.89 9.36", "Ge 3.05 7.90 9.43", "Ge 0.97 3.67 9.66", "Ge 5.05 3.71 9.80", "Ge 0.95 1.34 10.41", "Ge 5.06 1.40 10.61", "Ge 0.98 7.54 10.70", "Ge 5.04 7.47 10.82", "Ge 0.99 5.23 11.54", "Ge 5.03 5.18 11.80", "Ge 2.94 1.07 11.82", "Ge 7.09 0.96 11.95", "Ge 0.97 9.19 12.52", "Ge 5.06 9.03 12.70", "Ge 2.89 4.81 13.05", "Ge -0.88 4.83 13.09", "Ge 2.31 2.50 13.75", "Ge -0.28 2.51 13.78", "Ge 2.93 8.70 13.88", "Ge -0.91 8.76 14.02", "Ge 2.34 6.47 14.80", "Ge -0.30 6.49 14.84", "Ge 3.02 10.32 15.72", "Ge 7.03 1.35 15.85", "Ge 3.02 1.35 15.86", "Ge -1.00 10.32 15.99", "Ge 3.71 6.49 16.87", "Ge 6.36 6.47 16.91", "Ge 3.11 8.76 17.68", "Ge -1.09 8.70 17.82", "Ge 3.74 2.51 17.93", "Ge 6.32 2.50 17.95", "Ge 3.13 4.83 18.62", "Ge 6.90 4.81 18.65", "Ge 1.04 9.03 19.01", "Ge 4.98 9.19 19.18", "Ge 3.08 0.96 19.76", "Ge 6.95 1.07 19.89", "Ge 1.01 5.18 19.90", "Ge 5.00 5.23 20.17", "Ge 1.03 7.47 20.88", "Ge 5.00 7.54 21.01", "Ge 1.05 1.40 21.10", "Ge 4.96 1.34 21.29", "Ge 1.03 3.71 21.91", "Ge 4.99 3.67 22.05", "Ge -0.96 7.90 22.28", "Ge 2.97 7.89 22.34", "Ge -0.96 10.25 23.02", "Ge 2.97 10.22 23.17", "Ge 7.06 4.06 23.30", "Ge 2.98 4.08 23.38", "Ge -0.97 6.35 24.18", "Ge 2.98 6.37 24.26", "Ge 7.06 0.21 24.39", "Ge 2.97 0.18 24.54", "Ge 7.06 2.54 25.22", "Ge 2.97 2.53 25.28", "Ge 5.05 6.76 25.51", "Ge 0.97 6.72 25.66", "Ge 5.07 9.09 26.27", "Ge 0.96 9.02 26.46", "Ge 5.04 2.89 26.55", "Ge 0.98 2.96 26.68", "Ge 5.03 5.20 27.40", "Ge 0.99 5.25 27.66", "Ge 3.09 9.36 27.67", "Ge -1.07 9.46 27.80", "Ge 5.05 1.24 28.38", "Ge 0.96 1.40 28.55", "Ge 3.13 5.61 28.91", "Ge 6.90 5.60 28.94", "Ge 3.71 7.93 29.61", "Ge 6.30 7.91 29.63", "Ge 3.09 1.73 29.74", "Ge 6.93 1.67 29.88", "Ge 3.68 3.96 30.66", "Ge 6.32 3.94 30.69", "Ge 3.00 0.11 31.57", "Ge -1.01 9.08 31.71"]}, "run_times": ["search for the boundary's low forms, on Tersoff's potential for silicon (in LAMMPS) and the learned potential PET-MAD, 2 runs: 700 to 1,127 s each on 16 vCPUs (AMD EPYC, Intel Xeon).", "search for the boundary's low forms, on Kumagai's potential for silicon (in LAMMPS) and the learned potential PET-MAD, 2 runs: 802 to 996 s each on 16 vCPUs (AMD EPYC, Intel Xeon).", "r²SCAN relaxation of the bulk, in our DFT code (2 atoms): 6 s on 16 vCPUs (AMD EPYC).", "r²SCAN relaxation of one form of the boundary, with single points of it and of the perfect crystal, in our DFT code, 2 runs (112 atoms): 164 to 208 s each on 16 vCPUs (Intel Xeon).", "r²SCAN single points of the bicrystal and the perfect crystal, in our DFT code, 2 runs (112 atoms): 244 to 279 s each on 16 vCPUs (AMD EPYC, Intel Xeon).", "search for the weakest cut, on the learned potential PET-MAD (112 atoms): 133 s on 16 vCPUs (AMD EPYC).", "r²SCAN relaxation and single point of the cleaved cell, in our DFT code, 2 runs (112 atoms): 920 to 1,500 s each on 16 vCPUs (Intel Xeon).", "HSE06 relaxation of the bulk, in our DFT code (2 atoms): 26 s on 16 vCPUs (AMD EPYC).", "HSE06 single points of the bicrystal and the perfect crystal, in our DFT code (112 atoms): 46 s on one H100.", "HSE06 single point of the cleaved cell, in our DFT code (112 atoms): 40 s on one H100.", "PBEsol relaxation of the bulk, in our DFT code (2 atoms): 5 s on 16 vCPUs (AMD EPYC).", "PBEsol single points of the bicrystal and the perfect crystal, in our DFT code (112 atoms): 203 s on 16 vCPUs (Intel Xeon).", "PBEsol single point of the cleaved cell, in our DFT code (112 atoms): 224 s on 16 vCPUs (AMD EPYC).", "search for the perfect crystal's weakest flat cut, on the learned potential PET-MAD (26 atoms): 23 s on 8 vCPUs (AMD EPYC).", "r²SCAN relaxation and single point of the cleaved cell, in our DFT code (26 atoms): 818 s on 8 vCPUs (Intel Xeon)."]}